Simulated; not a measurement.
{"material": "amorphous Si₃₄Y₂₈Ta₂₇Al₁₁ oxide", "family": "silicate, aluminate and oxynitride glasses", "design": {"Al": 11, "Mg": 0, "Sr": 0, "La": 0, "Y": 28, "Sc": 0, "Ta": 27, "Ti": 0, "nitrogen": 0}, "nominal_atomic_percent": {"Si": 11.56, "Y": 9.52, "Ta": 9.18, "Al": 3.74, "O": 65.99}, "method": "One small cell of this glass, which a learned potential quenched from the melt. r²SCAN in the DFT code relaxed the atoms without spin, in a cell whose volume the potential had set, and HSE06 was run on the result. A gap lies between a cell's highest filled and lowest empty levels at Γ, so tail and defect states count. The formation energy is from the elements' crystals and O₂ and N₂ molecules, with no correction. The quench is many orders of magnitude faster than any real melt's, and the glass has no hydrogen or pores, so a deposited film may be denser or lighter. This composition may crystallise or unmix when it is really melted.", "check_against_measurements": "None of these values has been checked against measurements.", "atoms_in_the_cell": {"Al": 3, "O": 52, "Si": 9, "Ta": 7, "Y": 8}, "shows_crystalline_order": false, "formation_energy_ev_per_atom": -3.205, "r2scan_gap_ev": 4.204, "hse06_gap_ev": 5.348, "relaxation": {"converged": true, "steps": 7, "energy_change_ev": -0.219, "largest_force_left_ev_per_angstrom": 0.051}, "structure_from_the_learned_potential": {"cubic_cell_side_angstrom": 10.339, "positions_angstrom": {"Al": [[1.222, 8.626, 0.945], [8.814, 8.719, 0.025], [1.622, 3.159, 3.852]], "O": [[2.936, 9.241, 0.516], [6.297, 5.668, 0.567], [5.296, 4.497, 8.834], [9.604, 2.465, 0.035], [10.043, 1.439, 7.101], [9.125, 5.392, 2.537], [4.251, 3.394, 0.726], [1.724, 9.526, 2.623], [1.562, 3.002, 8.804], [5.808, 1.12, 1.069], [8.813, 2.986, 4.097], [2.382, 0.36, 7.3], [0.541, 2.315, 2.689], [0.84, 4.535, 4.523], [8.781, 7.054, 0.637], [5.095, 2.187, 5.703], [0.065, 5.771, 8.208], [7.286, 8.373, 6.34], [0.577, 7.322, 2.105], [5.717, 7.906, 1.495], [8.988, 4.423, 6.45], [7.698, 8.629, 3.111], [8.531, 8.55, 8.61], [6.392, 0.686, 3.766], [4.079, 1.368, 9.308], [7.179, 0.724, 6.269], [10.183, 9.612, 0.552], [9.902, 0.521, 4.312], [3.742, 4.546, 6.587], [3.833, 5.929, 1.323], [3.839, 7.605, 7.025], [4.638, 7.215, 9.445], [7.347, 5.185, 4.484], [7.932, 4.909, 8.822], [9.41, 6.762, 5.079], [5.647, 9.52, 8.259], [5.132, 4.49, 3.091], [0.567, 5.279, 0.402], [5.368, 7.078, 4.322], [2.597, 5.531, 8.922], [1.968, 2.029, 5.183], [4.98, 9.788, 5.571], [2.573, 3.872, 2.541], [1.336, 7.64, 9.749], [4.469, 9.732, 2.675], [0.706, 9.093, 5.728], [8.454, 1.203, 2.197], [6.976, 3.163, 0.14], [5.951, 6.169, 6.864], [3.126, 1.287, 1.433], [7.917, 1.019, 8.85], [7.501, 9.796, 0.595]], "Si": [[3.988, 4.429, 1.986], [5.029, 6.764, 0.587], [9.472, 1.746, 3.34], [5.868, 0.818, 5.289], [4.437, 1.785, 0.487], [6.668, 4.557, 9.724], [9.94, 6.215, 1.414], [1.135, 6.111, 9.336], [3.083, 10.039, 1.958]], "Ta": [[7.355, 9.877, 7.755], [4.201, 5.817, 7.938], [6.388, 9.771, 2.278], [0.904, 0.58, 6.031], [5.44, 7.933, 5.917], [7.959, 1.556, 0.35], [9.314, 4.84, 4.638]], "Y": [[8.504, 6.493, 7.288], [3.214, 2.438, 7.468], [5.532, 4.346, 5.195], [7.001, 6.453, 2.785], [10.025, 8.591, 3.89], [9.767, 3.374, 8.207], [3.519, 9.327, 8.698], [1.378, 2.903, 0.635]]}}, "structure_relaxed_by_dft": {"cubic_cell_side_angstrom": 10.339, "positions_angstrom": {"Al": [[1.239, 8.61, 0.937], [8.824, 8.722, 0.043], [1.613, 3.184, 3.875]], "O": [[2.948, 9.23, 0.521], [6.294, 5.689, 0.558], [5.303, 4.501, 8.831], [9.556, 2.491, 0.016], [10.058, 1.42, 7.087], [9.19, 5.362, 2.538], [4.21, 3.398, 0.728], [1.71, 9.543, 2.629], [1.522, 3.001, 8.82], [5.788, 1.107, 1.064], [8.842, 2.957, 4.192], [2.401, 0.365, 7.299], [0.531, 2.346, 2.696], [0.815, 4.527, 4.582], [8.797, 7.065, 0.684], [5.124, 2.17, 5.655], [0.072, 5.763, 8.196], [7.257, 8.363, 6.376], [0.619, 7.318, 2.097], [5.716, 7.926, 1.473], [8.923, 4.462, 6.456], [7.691, 8.608, 3.094], [8.487, 8.542, 8.639], [6.434, 0.648, 3.756], [4.076, 1.385, 9.321], [7.185, 0.688, 6.276], [10.212, 9.596, 0.531], [9.956, 0.516, 4.307], [3.756, 4.497, 6.587], [3.83, 5.947, 1.311], [3.821, 7.575, 6.998], [4.633, 7.213, 9.42], [7.34, 5.16, 4.406], [7.941, 4.928, 8.846], [9.385, 6.768, 5.062], [5.629, 9.553, 8.297], [5.124, 4.478, 3.069], [0.588, 5.286, 0.383], [5.407, 7.107, 4.288], [2.607, 5.529, 8.867], [1.972, 2.039, 5.182], [5.001, 9.771, 5.566], [2.551, 3.908, 2.548], [1.359, 7.644, 9.713], [4.459, 9.731, 2.703], [0.668, 9.089, 5.797], [8.474, 1.272, 2.19], [6.941, 3.189, 0.176], [5.936, 6.141, 6.814], [3.107, 1.276, 1.445], [7.875, 1.027, 8.884], [7.519, 9.821, 0.632]], "Si": [[3.969, 4.452, 1.983], [5.021, 6.785, 0.569], [9.48, 1.755, 3.367], [5.887, 0.791, 5.28], [4.415, 1.787, 0.508], [6.67, 4.575, 9.724], [9.975, 6.214, 1.424], [1.157, 6.105, 9.308], [3.08, 10.027, 1.964]], "Ta": [[7.32, 9.874, 7.781], [4.22, 5.801, 7.873], [6.375, 9.74, 2.284], [0.921, 0.578, 6.023], [5.441, 7.917, 5.887], [7.931, 1.583, 0.368], [9.301, 4.846, 4.662]], "Y": [[8.52, 6.552, 7.273], [3.201, 2.434, 7.517], [5.564, 4.316, 5.17], [7.07, 6.432, 2.728], [10.102, 8.598, 3.918], [9.75, 3.377, 8.188], [3.467, 9.26, 8.675], [1.331, 2.922, 0.654]]}}, "run_times": ["a learned potential's quench at 7 K/ps in LAMMPS, 4 melts to a run, 4 runs (400 to 402 atoms): 4,019 to 4,699 s each on 4 vCPUs (AMD EPYC).", "a learned potential's quench of 6 small cells in LAMMPS (79 atoms): 292 s on 4 vCPUs (AMD EPYC).", "r²SCAN relaxation, 6 runs (79 to 82 atoms): 49 to 76 s each on 16 vCPUs (AMD EPYC, Intel Xeon).", "r²SCAN single point, 6 runs (79 to 82 atoms): 7 to 12 s each on 16 vCPUs (AMD EPYC).", "HSE06 single point, 6 runs (79 to 82 atoms): 16 to 39 s each on 16 vCPUs (AMD EPYC, Intel Xeon)."]}